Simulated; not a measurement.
{"formula": "LiTlCrO4", "space_group": "P6_3", "property": "elastic stiffness", "method": {"name": "r²SCAN, from the stresses under strains of about 1% with the atoms relaxed, at 0 K", "program": "dft", "known_error": "In our tests of r²SCAN on semiconductors and insulators without moments, the bulk modulus was typically 6% from the measured one (167 crystals), and the shear modulus 4%, mostly too high (57)."}, "notes": ["The constants are the independent ones, in Voigt's notation, with x along a and y in the plane of a and b.", "The first three moduli are a polycrystal's, as Hill's means of Reuss's and Voigt's bounds, and they give the sound speeds and the Debye temperature. The hydrostatic bulk modulus is a single crystal's, in the limit of zero pressure. The minimum conductivity is Cahill's estimate of what vibrations alone would carry in the same solid fully disordered, at high temperature, and isn't the crystal's.", "An elastically stable crystal can still have unstable vibrations.", "The values leave out spin–orbit coupling.", "The remaining notes are on the crystal's structure and ground state.", "In a chromate or an alkali metal's vanadate, the gap in r²SCAN can be too wide, as four were by 15 to 23% in our tests."], "structure": {"cell": {"a": 5.331, "c": 9.11}, "sites": [["Li", "2b", "1/3", "2/3", 0], ["Tl", "2a", 0, 0, 0.1651], ["Cr", "2b", "1/3", "2/3", 0.3911], ["O", "2b", "1/3", "2/3", 0.211], ["O", "6c", 0.0385, 0.6597, 0.4497]], "relaxed_in": "r²SCAN", "starting_structure": "a guess, made by putting other elements into another crystal's structure, and relaxing or resizing it with learned potentials"}, "values": {"bulk_modulus_GPa": 31.9, "shear_modulus_GPa": 12.8, "young_modulus_GPa": 34.0, "poisson_ratio": 0.32, "elastically_stable": true, "elastic_constants_GPa": {"C11": 44.3, "C12": 22.5, "C13": 23.1, "C33": 66.1, "C44": 12.9}, "density_g_per_cm3": 4.85, "hydrostatic_bulk_modulus_GPa": 31.4, "bulk_modulus_bounds_GPa": [31.4, 32.5], "shear_modulus_bounds_GPa": [12.6, 13.1], "universal_anisotropy_index": 0.21, "bulk_over_shear_modulus": 2.49, "young_moduli_along_x_y_z_GPa": [30.5, 30.5, 50.1], "linear_compressibilities_along_x_y_z_per_TPa": [12.8, 12.8, 6.15], "longitudinal_sound_speed_km_per_s": 3.18, "transverse_sound_speed_km_per_s": 1.63, "mean_sound_speed_km_per_s": 1.82, "debye_temperature_K": 215, "minimum_lattice_thermal_conductivity_W_per_m_K": 0.56}, "ground_state": {"method": "r²SCAN", "program": "dft", "energy_above_hull_meV_per_atom": 0, "magnetic_order": "none"}, "run_times": {"this_property": ["r²SCAN relaxation in a fixed cell for the elastic constants, 5 runs (14 atoms, 144 k-points): from 7 s (1 step) to 55 s (6 steps) on 16 vCPUs (Intel Xeon), summing to 2.2 min."]}}